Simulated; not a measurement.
{"formula": "CmB4O8", "space_group": "C2/c", "property": "band gap", "method": {"name": "HSE06, without phonons or spin–orbit coupling", "program": "dft"}, "notes": ["HSE06 exaggerates a metal's splitting of the spins, and can make a half-metal of one that really has no such gap, or no moments.", "The calculation keeps the crystal's symmetry, so it could miss a gap that needs orbitals or charges to order, or atoms to pair.", "The remaining notes are on the crystal's structure and ground state.", "Nearly all the compounds of Cm from which the hull is built are copies of like elements' compounds, so a missing competing phase is likelier than usual.", "A partly filled 5f shell has several states in r²SCAN, and a calculation can end in one that is up to 0.1 eV per atom above the lowest, with another gap and another ranking of the magnetic orders.", "The ground state's moments on curium are the spins alone, without the orbital moments that spin–orbit coupling brings. The real moments on curium, and their order, may be quite different, or they may vanish.", "r²SCAN can choose the wrong magnetic order in a metal."], "caution": "Some of these results are doubtful; see the notes after them.", "values": {"band_gap_eV": 0.0, "gap_of_one_spin_eV": 6.58}, "structure": {"cell": {"a": 15.966, "b": 4.219, "c": 7.295, "beta": 114.14}, "sites": [["Cm", "4e", 0, 0.1663, 0.25], ["B", "8f", 0.1404, 0.3102, 0.9952], ["B", "8f", 0.1955, 0.198, 0.7064], ["O", "8f", 0.0516, 0.2395, 0.9945], ["O", "8f", 0.1333, 0.1945, 0.8029], ["O", "8f", 0.1549, 0.3521, 0.5133], ["O", "8f", 0.2161, 0.1429, 0.1688]], "relaxed_in": "r²SCAN", "starting_structure": "a guess, made by putting other elements into another crystal's structure, with its cell estimated from like compounds, by learned potentials and a fit to DFT's volumes"}, "ground_state": {"method": "r²SCAN", "program": "dft", "energy_above_hull_meV_per_atom": 81, "band_gap_eV": 0.0, "band_gap_with_spin_orbit_eV": 0.0, "magnetic_order": "ferromagnetic"}, "notes_on_the_results": {"notes": ["The bands touch, cross or nearly do, so any gap is under 0.05 eV.", "The band edges aren't followed once the gap has closed, so how far the bands overlap or have crossed is unknown.", "It is a half-metal in HSE06: the minority spin has a gap of 6.58 eV, with the Fermi level about 0.9 eV above the gap's lower edge.", "In r²SCAN it is a half-metal too.", "The remaining notes are on the crystal's structure and ground state.", "The ground state's Fermi level lies about 0.3 eV below a gap of about 3.4 eV, with 2 holes between them for every 26 atoms. r²SCAN puts the filled 5f levels of curium too high and the empty ones too low, which can close a gap, and then makes its magnetic order unreliable. Such salts are usually insulators, so the real crystal may well have a gap."], "on_the_method": {"known_error": "In our tests HSE06 and r²SCAN disagreed on which magnets are half-metals, as on Co₂MnSi and Co₂FeSi, and we have no test of one spin's gap against measurement."}}, "run_times": {"this_property": ["HSE06 single point with band energies, 3 runs (26 atoms, 80 k-points, spin-polarised): from 11 min (bands at 12 k-points) to 21 min (bands at 14 k-points) on 16 vCPUs (Intel Xeon), summing to 47 min.", "PBEsol+U single point, 2 runs (26 atoms, 12 k-points, spin-polarised): 20 s each on 4 vCPUs (Intel Xeon).", "PBEsol+U search for the lowest filling of the orbitals (26 atoms, 12 k-points, spin-polarised, light settings): 15 s on 4 vCPUs (Intel Xeon).", "Together these used 12 vCPU-hours."]}}